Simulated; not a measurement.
{"material": "P6₃/mmc BN(0001) on P-4m2 InGaSb₂(100) [zincblende (110)]", "family": "junctions of semiconductors and insulators", "design": {"substrate": "InGaSb2", "film": "BN", "fit": 1}, "method": "One abrupt interface between two stoichiometric slabs in vacuum, at 0 K, with the film strained to the substrate. Indices are on the axes of each space group's standard setting. Each crystal was relaxed beforehand in r²SCAN+rVV10 in VASP. The learned potential PET-MAD ranked its faces and endings, and with D3 chose the arrangement, and but for magnetic metals and some other magnets set the film's thinning and inner displacements and each slab's far face, which DFT holds as they are. r²SCAN+rVV10 in our DFT code (PAW, 480 eV, dipole correction) relaxed up to 6 Å on each side of the interface, and the same atoms of each slab alone, for up to three pairs of endings. The values are those of the pair with the highest work of separation less the cost of its two cuts, which is the potential's less what the bare slabs gain in DFT. Band edges are those of the unstrained bulk crystals in HSE06, plus any spin–orbit shift from r²SCAN in VASP, lined up by the atoms' potentials in each slab's middle, and followed to the interface along any field there.", "check_against_measurements": {"summary": "The valence offsets were compared with published measurements on 103 pairs, whatever face was measured, and the conduction offsets on 40, many of them derived from measured gaps. They were 0.91 and 0.93 eV off (root mean square). Half of the valence offsets were within 0.38 eV, but 19 missed by over 1 eV, and the worst by 3.9 eV. Sorted afterwards, those with a face that is said to be made neutral by a partly filled plane, or with a warning of a field, did no better than predicting no change, and those with a gap of over 6 eV were about 1.2 eV off. The work and the dipole are unchecked. About a fifth of the library was added after this comparison: most of its magnets, ordered alloys and semimetals, every crystal of over 24 atoms, and those with Pr, Nd or a noble gas.", "properties": {"valence offset": {"bar": "missed, with a mean error in a change of 0.92 eV, against a bar of 0.35 and 1.76 for predicting no change", "least_change_taken_as_resolved": "0.95 eV"}, "conduction offset": {"bar": "missed, with a mean error in a change of 0.70 eV, against a bar of 0.35 and 1.42 for predicting no change", "least_change_taken_as_resolved": "0.95 eV"}}}, "warnings": ["Under this face, InGaSb₂'s ordered cell has planes with unlike shares of In and Ga, where a random alloy's are alike. So its bare levels and the values belong to this ordering and ending, and needn't be the alloy's.", "InGaSb₂ is a small ordered cell, which stands for a crystal whose mixed atoms are usually disordered. Its gap and band edges may differ from a random one's by a few tenths of an eV.", "Nothing tests how far the two crystals would react in time, or whether this interface could be grown. Other faces, endings or oxygen contents can give very different values."], "caution": "Some of these results are doubtful; see the notes after them.", "substrate": {"formula": "InGaSb2", "space_group": "P-4m2", "lattice_lengths_A": [4.445, 4.445, 6.388], "face": "(100)", "cells_in_the_ending": 1, "outer_planes_before_relaxing": "InSb, GaSb at 2.2 Å", "on_the_relaxed_bare_face": "each element's outermost atom lies at a depth of 0.0 Å for Sb, 0.7 Å for In and 2.4 Å for Ga", "hse06_gap_eV": 0.11, "r2scan_rvv10_gap_without_spin_orbit_coupling_eV": 0.06, "spin_orbit_coupling_included": true, "bare_ionisation_energy_eV": 4.44, "bare_electron_affinity_eV": 4.33}, "film": {"formula": "BN", "space_group": "P6_3/mmc", "lattice_lengths_A": [2.502, 2.502, 6.471], "face": "(0001)", "cells_in_the_ending": 1, "outer_planes_before_relaxing": "BN, BN at 3.2 Å", "on_the_relaxed_bare_face": "each element's outermost atom lies at a depth of 0.0 Å for N and 0.0 Å for B", "note": "The lattice lengths are the unstrained crystal's, and the bare levels the strained film's.", "hse06_gap_eV": 5.52, "r2scan_rvv10_gap_without_spin_orbit_coupling_eV": 4.72, "spin_orbit_coupling_included": false, "bare_ionisation_energy_eV": 6.94, "bare_electron_affinity_eV": 1.43}, "fit": "10 cells of BN(0001) on 2 of InGaSb₂(100), with [1-100] along [010], in 56.8 Å² and 160 atoms; the film is strained by +2.5% and +2.1% in the plane and +0.5% along its normal", "values": {"valence_offset_eV": -2.68, "conduction_offset_eV": 2.72, "work_of_separation_J_per_m2": 0.23, "shortest_distance_across_A": 3.68, "interface_dipole_eV": -0.18, "alignment": "straddling (type I), with the lower conduction edge in InGaSb₂ and the higher valence edge in InGaSb₂"}, "standard_errors": {"work_of_separation_J_per_m2": 0.01, "valence_offset_eV": 0.08, "conduction_offset_eV": 0.08, "shortest_distance_across_A": 0.01}, "definitions": {"valence_offset_eV": "The film's valence edge less the substrate's.", "conduction_offset_eV": "The film's conduction edge less the substrate's.", "work_of_separation_J_per_m2": "The energy to part the interface into two relaxed slabs, with the film still strained.", "shortest_distance_across_A": "The shortest distance between an atom of the substrate and one of the film.", "interface_dipole_eV": "How far joining raises the film's levels against the substrate's, from where a common vacuum level puts them.", "standard_errors": "Rough allowances for tied endings, a field in a slab, charge in r²SCAN's bands or a semimetal's gap on the k-mesh. They aren't statistical, and leave out the method's own error."}, "search": ["the learned potential PET-MAD, with D3's dispersion, relaxed 32 placings of 2 pairs of endings, and has a work of separation of 0.19 J/m² for this one", "InGaSb₂ ends, before relaxing and in one cell of its face, in InSb, GaSb at 2.2 Å", "BN ends, before relaxing and in one cell of its face, in BN, BN at 3.2 Å", "InGaSb₂'s indices are on its ordered cell's axes, and its (100) is the (110) face of its parent zincblende"], "other_endings": ["in the same DFT with InGaSb₂ ending in GaSb, InSb at 2.2 Å, which ranks 0.02 J/m² behind: valence offset −2.53 eV, conduction offset +2.88 eV, dipole −0.18 eV and work of separation 0.21 J/m², with a bare ionisation energy of 4.59 eV for InGaSb₂ and B–Sb nearest across (its joined cell's furthest atom, of Ga, moved 0.70 Å)", "another pair of endings ties with the first, in this ranking or in the potential's alone, so its values could have come first"], "bonding": "shortest distance across 3.68 Å (N–Sb, the film's atom first); contacts within 1.17 times their covalent radii and 0.7 Å of both atoms' shortest: none", "structure": {"cell_A": [[4.445, 0.0, 0.0], [0.0, 12.776, 0.0], [0.0, 0.0, 56.0]], "symbols": "Ga Sb In Sb Ga Sb In Sb Ga Sb In Sb Ga Sb In Sb Ga Sb In Sb Ga Sb In Sb Ga Sb In Sb Ga Sb In Sb Ga Sb In Sb Ga Sb In Sb B N B N B N B N B N B N B N B N B N B N B N B N B N B N B N B N B N B N B N B N B N B N B N B N B N B N B N B N B N B N B N B N B N B N B N B N B N B N B N B N B N B N B N B N B N B N B N B N B N B N B N B N B N B N B N B N B N B N B N B N", "substrate_atoms": 40, "positions_from_the_learned_potential_A": [[2.22, 2.76, 8.41], [4.44, 1.56, 7.55], [0.0, 0.08, 9.99], [2.22, 4.74, 10.15], [2.22, 3.19, 12.31], [0.0, 1.71, 12.31], [0.0, 0.0, 14.54], [2.22, 4.68, 14.54], [2.22, 3.19, 16.76], [0.0, 1.71, 16.76], [0.0, 0.0, 18.98], [2.22, 4.68, 18.98], [2.22, 3.19, 21.2], [0.0, 1.71, 21.2], [4.44, 0.0, 23.42], [2.22, 4.68, 23.42], [2.22, 3.27, 25.72], [4.44, 1.77, 25.63], [0.02, 12.34, 27.32], [2.21, 4.47, 28.08], [2.22, 9.15, 8.41], [4.44, 7.95, 7.55], [0.0, 6.47, 9.99], [2.22, 11.12, 10.15], [2.22, 9.58, 12.31], [0.0, 8.1, 12.31], [0.0, 6.39, 14.54], [2.22, 11.07, 14.54], [2.22, 9.58, 16.76], [0.0, 8.1, 16.76], [0.0, 6.39, 18.98], [2.22, 11.07, 18.98], [2.22, 9.58, 21.2], [0.0, 8.1, 21.2], [0.0, 6.4, 23.43], [2.22, 11.06, 23.43], [2.22, 9.66, 25.73], [4.44, 8.15, 25.64], [4.43, 5.94, 27.32], [2.24, 10.88, 28.09], [1.67, 0.16, 48.44], [0.93, 1.44, 48.45], [0.92, 1.43, 45.07], [1.66, 0.15, 45.07], [1.66, 0.16, 41.67], [0.92, 1.44, 41.67], [0.92, 1.44, 38.42], [1.66, 0.17, 38.42], [1.66, 0.15, 35.03], [0.92, 1.43, 35.03], [0.92, 1.4, 31.65], [1.66, 0.12, 31.66], [1.67, 2.71, 48.44], [0.93, 3.99, 48.45], [0.92, 3.99, 45.07], [1.66, 2.71, 45.07], [1.66, 2.72, 41.67], [0.92, 4.0, 41.67], [0.92, 4.0, 38.42], [1.66, 2.72, 38.42], [1.66, 2.71, 35.03], [0.92, 3.98, 35.03], [0.92, 3.95, 31.65], [1.66, 2.68, 31.65], [3.89, 1.44, 48.44], [3.15, 2.71, 48.45], [3.15, 2.71, 45.07], [3.89, 1.43, 45.07], [3.88, 1.44, 41.67], [3.14, 2.72, 41.67], [3.14, 2.72, 38.42], [3.88, 1.44, 38.42], [3.88, 1.43, 35.03], [3.14, 2.71, 35.03], [3.15, 2.68, 31.64], [3.89, 1.4, 31.64], [1.67, 5.27, 48.44], [0.93, 6.55, 48.45], [0.92, 6.54, 45.07], [1.66, 5.26, 45.07], [1.66, 5.27, 41.67], [0.92, 6.55, 41.67], [0.92, 6.55, 38.42], [1.66, 5.28, 38.42], [1.66, 5.26, 35.03], [0.92, 6.54, 35.03], [0.93, 6.51, 31.65], [1.67, 5.23, 31.66], [3.89, 3.99, 48.44], [3.15, 5.27, 48.45], [3.15, 5.26, 45.07], [3.89, 3.99, 45.07], [3.88, 4.0, 41.67], [3.14, 5.27, 41.67], [3.14, 5.28, 38.42], [3.88, 4.0, 38.42], [3.88, 3.98, 35.03], [3.14, 5.26, 35.03], [3.15, 5.23, 31.66], [3.89, 3.96, 31.65], [1.67, 7.83, 48.44], [0.93, 9.1, 48.45], [0.92, 9.1, 45.07], [1.66, 7.82, 45.07], [1.66, 7.83, 41.67], [0.92, 9.11, 41.67], [0.92, 9.11, 38.42], [1.66, 7.83, 38.42], [1.66, 7.82, 35.03], [0.92, 9.09, 35.03], [0.92, 9.07, 31.66], [1.66, 7.79, 31.65], [3.89, 6.55, 48.44], [3.15, 7.83, 48.45], [3.15, 7.82, 45.07], [3.89, 6.54, 45.07], [3.88, 6.55, 41.67], [3.14, 7.83, 41.67], [3.14, 7.83, 38.42], [3.88, 6.55, 38.42], [3.88, 6.54, 35.03], [3.14, 7.82, 35.03], [3.15, 7.79, 31.65], [3.89, 6.51, 31.65], [1.67, 10.38, 48.44], [0.93, 11.66, 48.45], [0.92, 11.65, 45.07], [1.66, 10.37, 45.07], [1.66, 10.38, 41.67], [0.92, 11.66, 41.67], [0.92, 11.66, 38.42], [1.66, 10.39, 38.42], [1.66, 10.37, 35.03], [0.92, 11.65, 35.03], [0.92, 11.62, 31.68], [1.66, 10.34, 31.69], [3.89, 9.1, 48.44], [3.15, 10.38, 48.45], [3.15, 10.37, 45.07], [3.89, 9.1, 45.07], [3.88, 9.11, 41.67], [3.14, 10.38, 41.67], [3.14, 10.39, 38.42], [3.88, 9.11, 38.42], [3.88, 9.09, 35.03], [3.14, 10.37, 35.03], [3.15, 10.34, 31.67], [3.89, 9.07, 31.66], [3.89, 11.66, 48.44], [3.15, 0.16, 48.45], [3.15, 0.15, 45.07], [3.89, 11.65, 45.07], [3.88, 11.66, 41.67], [3.14, 0.16, 41.67], [3.14, 0.17, 38.42], [3.88, 11.66, 38.42], [3.88, 11.65, 35.03], [3.14, 0.15, 35.03], [3.15, 0.12, 31.66], [3.89, 11.62, 31.67]], "relaxed_positions_A": [[2.22, 2.76, 8.41], [4.44, 1.56, 7.55], [0.0, 0.08, 9.99], [2.22, 4.74, 10.15], [2.22, 3.19, 12.31], [0.0, 1.71, 12.31], [0.0, 0.0, 14.54], [2.22, 4.68, 14.54], [2.22, 3.19, 16.76], [0.0, 1.71, 16.76], [0.0, 0.0, 18.98], [2.22, 4.68, 18.98], [2.22, 3.19, 21.2], [0.0, 1.71, 21.2], [4.44, 0.0, 23.44], [2.22, 4.67, 23.43], [2.22, 3.26, 25.71], [4.44, 1.75, 25.67], [0.01, 12.34, 27.4], [2.2, 4.44, 28.11], [2.22, 9.15, 8.41], [4.44, 7.95, 7.55], [0.0, 6.47, 9.99], [2.22, 11.12, 10.15], [2.22, 9.58, 12.31], [0.0, 8.1, 12.31], [0.0, 6.39, 14.54], [2.22, 11.07, 14.54], [2.22, 9.58, 16.76], [0.0, 8.1, 16.76], [0.0, 6.39, 18.98], [2.22, 11.07, 18.98], [2.22, 9.58, 21.2], [0.0, 8.1, 21.2], [-0.0, 6.4, 23.44], [2.22, 11.06, 23.43], [2.22, 9.65, 25.71], [4.44, 8.13, 25.68], [4.43, 5.97, 27.43], [2.23, 10.83, 28.09], [1.67, 0.14, 48.27], [0.93, 1.42, 48.27], [0.93, 1.41, 44.89], [1.67, 0.13, 44.89], [1.66, 0.15, 41.5], [0.92, 1.42, 41.5], [0.92, 1.43, 38.24], [1.67, 0.15, 38.24], [1.67, 0.14, 34.98], [0.93, 1.42, 34.98], [0.92, 1.41, 31.67], [1.66, 0.13, 31.67], [1.67, 2.7, 48.27], [0.93, 3.97, 48.27], [0.93, 3.97, 44.89], [1.67, 2.69, 44.89], [1.66, 2.7, 41.5], [0.92, 3.98, 41.5], [0.92, 3.98, 38.24], [1.67, 2.7, 38.24], [1.67, 2.7, 34.98], [0.93, 3.97, 34.98], [0.92, 3.96, 31.67], [1.66, 2.68, 31.67], [3.9, 1.42, 48.27], [3.15, 2.7, 48.27], [3.15, 2.69, 44.89], [3.89, 1.41, 44.89], [3.89, 1.42, 41.5], [3.14, 2.7, 41.5], [3.15, 2.7, 38.24], [3.89, 1.43, 38.24], [3.89, 1.42, 34.98], [3.15, 2.7, 34.98], [3.14, 2.68, 31.66], [3.88, 1.41, 31.66], [1.67, 5.25, 48.27], [0.93, 6.53, 48.27], [0.93, 6.52, 44.89], [1.67, 5.24, 44.89], [1.66, 5.26, 41.5], [0.92, 6.53, 41.5], [0.92, 6.54, 38.24], [1.67, 5.26, 38.24], [1.67, 5.25, 34.98], [0.92, 6.53, 34.98], [0.92, 6.52, 31.67], [1.66, 5.24, 31.68], [3.9, 3.97, 48.27], [3.15, 5.25, 48.27], [3.15, 5.25, 44.89], [3.89, 3.97, 44.89], [3.89, 3.98, 41.5], [3.14, 5.26, 41.5], [3.15, 5.26, 38.24], [3.89, 3.98, 38.24], [3.89, 3.97, 34.98], [3.15, 5.25, 34.98], [3.14, 5.24, 31.67], [3.88, 3.96, 31.67], [1.67, 7.81, 48.27], [0.93, 9.08, 48.27], [0.93, 9.08, 44.89], [1.67, 7.8, 44.89], [1.66, 7.81, 41.5], [0.92, 9.09, 41.5], [0.92, 9.09, 38.24], [1.67, 7.81, 38.24], [1.67, 7.81, 34.98], [0.93, 9.09, 34.98], [0.92, 9.07, 31.68], [1.66, 7.79, 31.66], [3.9, 6.53, 48.27], [3.15, 7.81, 48.27], [3.15, 7.8, 44.89], [3.89, 6.52, 44.89], [3.89, 6.53, 41.5], [3.14, 7.81, 41.5], [3.15, 7.81, 38.24], [3.89, 6.54, 38.24], [3.89, 6.53, 34.98], [3.15, 7.81, 34.98], [3.14, 7.8, 31.66], [3.88, 6.52, 31.65], [1.67, 10.36, 48.27], [0.93, 11.64, 48.27], [0.93, 11.63, 44.89], [1.67, 10.36, 44.89], [1.66, 10.37, 41.5], [0.92, 11.64, 41.5], [0.92, 11.65, 38.24], [1.67, 10.37, 38.24], [1.67, 10.36, 34.98], [0.93, 11.64, 34.98], [0.92, 11.62, 31.69], [1.66, 10.35, 31.7], [3.9, 9.09, 48.27], [3.15, 10.36, 48.27], [3.15, 10.36, 44.89], [3.89, 9.08, 44.89], [3.89, 9.09, 41.5], [3.14, 10.37, 41.5], [3.15, 10.37, 38.24], [3.89, 9.09, 38.24], [3.89, 9.08, 34.98], [3.15, 10.36, 34.98], [3.14, 10.35, 31.68], [3.89, 9.07, 31.67], [3.9, 11.64, 48.27], [3.15, 0.14, 48.27], [3.15, 0.13, 44.89], [3.89, 11.63, 44.89], [3.89, 11.64, 41.5], [3.14, 0.14, 41.5], [3.15, 0.15, 38.24], [3.89, 11.65, 38.24], [3.89, 11.64, 34.98], [3.15, 0.14, 34.98], [3.14, 0.13, 31.67], [3.89, 11.63, 31.67]], "largest_force_eV_per_A": 0.077}, "notes_on_the_results": {"warnings": ["r²SCAN inverts InGaSb₂'s bands, at least with spin–orbit coupling, so its shifts are those of its p and s levels at Γ, which were told apart once beforehand. Its edges are less sure for that."]}, "run_times": ["structure search with the learned potential PET-MAD and D3 (160 atoms): 431 s on 16 vCPUs (Intel Xeon).", "r²SCAN+rVV10 potentials and edges of a bulk crystal in our DFT code, 2 runs (4 atoms): 3 to 4 s each on 16 vCPUs (AMD EPYC).", "HSE06 band edges of a bulk crystal in our DFT code, 2 runs (4 atoms): 4 to 6 s each on 16 vCPUs (AMD EPYC).", "r²SCAN+rVV10 relaxation of a slab in our DFT code, 5 runs (40 to 160 atoms): 49 to 433 s each on 16 vCPUs (AMD EPYC, Intel Xeon).", "r²SCAN+rVV10 single point of a slab in our DFT code, 5 runs (40 to 160 atoms): 26 to 236 s each on 16 vCPUs (AMD EPYC, Intel Xeon)."]}